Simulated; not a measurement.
{"formula": "As2Te2O9", "space_group": "Cc", "property": "band gap", "method": {"name": "HSE06, without phonons or spin–orbit coupling, but for the values that name the coupling", "program": "dft"}, "notes": ["The change that spin–orbit coupling makes to the gap is from HSE06 made self-consistent with it.", "Coordinates of k are in the reciprocal axes of the conventional cell."], "values": {"band_gap_eV": 4.46, "gap_type": "indirect", "valence_top_at": "zone-boundary point k = (0, 1, 0)", "conduction_bottom_at": "Γ", "least_direct_gap_eV": 4.59, "least_direct_gap_at": "Γ", "band_gap_with_spin_orbit_eV": 4.37, "least_direct_gap_with_spin_orbit_eV": 4.5}, "structure": {"cell": {"a": 5.562, "b": 14.016, "c": 9.927, "beta": 104.42}, "sites": [["As", "4a", 0, 0.0935, 0], ["As", "4a", 0.0626, 0.1878, 0.586], ["Te", "4a", 0.0276, 0.4645, 0.0559], ["Te", "4a", 0.2635, 0.2079, 0.2923], ["O", "4a", 0.0128, 0.1951, 0.4107], ["O", "4a", 0.0156, 0.2067, 0.9474], ["O", "4a", 0.0345, 0.294, 0.6602], ["O", "4a", 0.0881, 0.0924, 0.1769], ["O", "4a", 0.1932, 0.02, 0.9412], ["O", "4a", 0.2073, 0.4481, 0.4397], ["O", "4a", 0.3555, 0.1456, 0.6459], ["O", "4a", 0.3607, 0.3893, 0.1312], ["O", "4a", 0.483, 0.1121, 0.391]], "relaxed_in": "r²SCAN", "starting_structure": "a guess, made by putting other elements into another crystal's structure, and relaxing or resizing it with learned potentials"}, "ground_state": {"method": "r²SCAN", "program": "dft", "energy_above_hull_meV_per_atom": 9, "band_gap_eV": 3.58, "band_gap_with_spin_orbit_eV": 3.5, "magnetic_order": "none"}, "notes_on_the_results": {"on_the_method": {"known_error": "In our tests on crystals other than halides to which it gave 4 to 6 eV, HSE06 missed 14 measured band gaps by 0.4 eV on average, nearly always too narrow, and 28 edges of absorption by as much, either way."}}, "run_times": {"this_property": ["HSE06 single point with band energies (26 atoms, 20 k-points, bands at 6 k-points): 66 s on 16 vCPUs (AMD EPYC).", "HSE06 single point (26 atoms, 12 k-points): 24 s on 16 vCPUs (AMD EPYC).", "HSE06+SOC single point (26 atoms, 12 k-points): 2.6 min on 16 vCPUs (AMD EPYC).", "Together these used 65 vCPU-minutes."]}}